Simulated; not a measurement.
{"formula": "Y6NiRh", "space_group": "Pmc2_1", "property": "plasma frequency and Fermi velocity", "method": {"name": "r²SCAN", "program": "The DFT code and BoltzTraP2 26.3.1", "known_error": "In our tests on 28 metals, its plasma frequencies missed the measured ones by 13% in the median and were mostly too high, most of all in the magnets Fe and FeSn, at 1.7 and 2.6 times the measured."}, "notes": ["BoltzTraP2 interpolated the bands from 1540 irreducible k-points. The sums over the Fermi surface are at 300 K, without spin–orbit coupling. The plasma frequency is Drude's, unscreened. All electrons are taken to have one mean free path λ, which isn't calculated. Correlations that make electrons heavier are left out.", "These are the figures of the magnetic order that is given, and can change much with that order."], "caution": "The crystal's structure or ground state is in some doubt; see the notes after the results.", "structure": {"cell": {"a": 9.708, "b": 6.358, "c": 7.001}, "sites": [["Y", "2a", 0, 0.1064, 0], ["Y", "2b", 0.5, 0.3899, 0.0751], ["Y", "4c", 0.1817, 0.4285, 0.3654], ["Y", "4c", 0.3153, 0.0718, 0.7099], ["Ni", "2a", 0, 0.3075, 0.6534], ["Rh", "2b", 0.5, 0.1961, 0.4201]], "relaxed_in": "r²SCAN", "starting_structure": "a guess, made by putting other elements into another crystal's structure, and relaxing or resizing it with learned potentials"}, "values": {"plasma_frequency_eV": 1.28, "rms_fermi_velocity_1e5_m_per_s": 1.36, "resistivity_times_mean_free_path_1e-16_ohm_m2": 45.9, "lowest_plasma_frequency_eV": 1.13, "highest_plasma_frequency_eV": 1.38, "resistivity_times_mean_free_path_along_best_axis_1e-16_ohm_m2": 39.9, "resistivity_times_mean_free_path_along_worst_axis_1e-16_ohm_m2": 60.7, "spin_polarisation_of_current_percent": 5}, "ground_state": {"method": "r²SCAN", "program": "dft", "energy_above_hull_meV_per_atom": 4, "magnetic_order": "ferromagnetic"}, "notes_on_the_results": {"notes": ["The plasma frequency is 1.38 eV along b, 1.32 along c and 1.13 along a, with a root mean square of 1.28.", "The resistivity times λ is 39.9 × 10⁻¹⁶ Ω m² along b, 41.9 along c and 60.7 along a, with a harmonic mean of 45.9.", "The mean plasma frequency is 0.93 eV for the majority spin and 0.88 eV for the minority spin, which add in squares. In these sums the two spins have 0.55 and 0.37 states per eV and atom, with root-mean-square velocities of 1.27 and 1.48 × 10⁵ m/s. With one relaxation time, the current's spin polarisation is 5%, in favour of the majority spin.", "The remaining notes are on the crystal's structure and ground state.", "DFT often gives a metal weak moments that the real one lacks, so this one's may not be real."]}, "run_times": {"this_property": ["r²SCAN single point with band energies, 13 runs (16 atoms, 240 k-points, spin-polarised): from 82 s (bands at 42 k-points) to 4.3 min (bands at 320 k-points) on 16 vCPUs (AMD EPYC), summing to 42 min.", "BoltzTraP2, band interpolation and Boltzmann transport, 5 runs (16 atoms): from 5 s (21 bands, 42 irreducible k-points) to 21 s (22 bands, 1,540 irreducible k-points) on 4 vCPUs (AMD EPYC), summing to 44 s.", "Together these used 11 vCPU-hours."]}}